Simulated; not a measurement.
{"reaction": "Ru(Me-amd)2(CO)2 + (CH3)3CNH2 → Ru((CH3)3CNH)(Me-amd)(CO)2 + HMe-amd", "what": "Protolysis in the gas: the (CH3)3CNH of (CH3)3CNH2 takes the place of Me-amd on Ru, and that leaves with its H.", "abbreviations": {"HMe-amd": "N,N'-dimethylacetamidine, C4H10N2", "Me-amd": "N,N'-dimethylacetamidinate, C4H9N2"}, "about": "One reaction of two uncharged molecules in the gas. The first is a precursor for atomic layer or chemical vapour deposition, a fragment of one or the product of its earlier exchanges, and the other a co-reactant, etchant, by-product or radical that it may meet. Such reactions run where doses overlap, and are only analogues of those on a surface. The reaction was listed by rule, so the same pair may react faster in another way, and its molecules may never have been made. Each is taken as a monomer, though some, such as BH3 and many of Al's, dimerise. Formulas show which atoms are joined, and no multiple bonds.", "method": {"program": "PySCF 2.15.1, in Gaussian basis sets with density fitting. Elements beyond Kr have scalar-relativistic core potentials, and lighter ones no relativity.", "search": "The learned potential OrbMol-v2 searched each molecule's shapes, conformers and spins. It sought the path from random guesses with the bonds half made, and by drawing the free molecules together, and followed each saddle down on both sides. Isomers of one complex are taken to interconvert freely.", "structures": "The lowest few forms of each molecule and the lowest path's saddles were relaxed in ωB97X-D3(BJ), in def2-TZVP with def2-SVP on C and H. So were that path's intermediates, and the reactants' complex and the deepest one where the potential binds them by over 34 kJ/mol, in one whole spin. That functional also gave the harmonic vibrations (by finite differences), the dipoles, the Mayer bond orders and the Hirshfeld charges, whose free atoms are spherical, spin-restricted Hartree–Fock ones. A structure that is marked as repeated is ωB97X-V's instead, as are its vibrations.", "energies": "Single points on those structures in def2-TZVPD, with no counterpoise correction. ωB97M-V is the main method, and each molecule has the spin that is lowest in it. Open shells are unrestricted, and so is a singlet saddle, pair's complex or molecule with a partly filled d shell, where ωB97X-D3(BJ) finds that lower. Those states were tested for stability only in that functional, from which the others start. The d⁰ molecules of Cr, Ru and Os were tested too, unless a doubt says otherwise, but are taken as open shells only where all four functionals prefer that by 8 kJ/mol or more, since exact exchange favours it. Other singlet molecules are restricted and untested. r²SCAN has no exact exchange, and usually puts barriers too low. Spin–orbit coupling is left out, but for the levels of free O, OH and halogen atoms, which are from separate first-order PBE0 runs in our DFT code.", "thermal_terms": "Ideal gases at 1 bar, of rigid rotors with unscaled harmonic vibrations, each in one conformer. The entropy of modes under about 100 cm⁻¹ is damped by Grimme's formula. All the methods share these terms.", "rates": "Transition-state theory from the free reactants over each saddle, with Eckart's tunnelling. That is in series with their meeting, as hard spheres 5 Å across, and with the products' parting, by detailed balance with such a meeting (or for a single product, with its falling apart at kT/h). They're forward rates, in the limit of high pressure, with any complex in a steady state. An error of 10 kJ/mol changes one eightfold at 300 °C. The shared entropies' error can be tenfold too, and isn't in the spread."}, "known_errors": ["Against measurements on small molecules, ωB97M-V missed three of our five marks. Its reaction enthalpies are off by 7 kJ/mol on average (8%) in 27 cases with no transition metal, which passed, and by 20 (24%) in 14 with one, which missed. Its 16 rates of abstraction are off threefold on average, which passed. Its 12 other rates are off twentyfold, and their changes between like cases by 106%, which missed. The worst are its only two of transition metals: Ti(NMe2)4 with NH3 is ten million times too slow, for no known reason, and Fe(CO)4 with H2, which changes spin, 20,000 times too fast. Its 20 activation energies are off by 7 kJ/mol (42%), which missed. In that order CCSD(T), which lacks that Ti case, is off by 6%, 16%, elevenfold, eightfold and 21%. Four more cases have no calculated rate. Nearly all the rates are of silanes and germanes, and none is of Mo, W, Ru, Rh or Ir, nor of an exchange between centres, a silylation, an addition to an oxo or a transfer of O.", "In 47 random cases with a rate, most of them small, a separate search from other random starts gave one over ten times higher in 1 (2%), by 300,000 times, and over ten times lower in 2.", "DFT refines only the potential's lowest saddle for a stage, unless that fails. "], "molecules": {"Ru(Me-amd)2(CO)2": {"spin": "singlet", "reacting_bonds": ["Ru–N 2.09 Å, order 0.52; summed over that group's 2 donor atoms, 1.02"], "charges_e": ["Ru +0.42"], "dipole_D": 4.55, "symmetry_number": 2}, "(CH3)3CNH2": {"spin": "singlet", "reacting_bonds": ["H–N 1.02 Å, order 0.99"], "dipole_D": 1.29, "symmetry_number": 1}, "Ru((CH3)3CNH)(Me-amd)(CO)2": {"repeated": "So it was repeated in ωB97X-V, which gave any structure and vibrations here. ", "spin": "singlet", "reacting_bonds": ["Ru–N 1.93 Å, order 0.94"], "charges_e": ["Ru +0.42"], "dipole_D": 3.53, "symmetry_number": 1}, "HMe-amd": {"spin": "singlet", "reacting_bonds": ["H–N 1.00 Å, order 0.97"], "dipole_D": 2.53, "symmetry_number": 1}}, "reaction_enthalpy_at_298_K_kJ_mol": {"ωB97M-V": 112.8, "PW6B95-D3(BJ)": 106.9, "PBE0-D3(BJ)": 104.5, "r²SCAN-D4": 93.9, "range": "18.9 kJ/mol, 18% of their mean size", "signs": "agree"}, "of_which_zero_point_kJ_mol": -1.5, "reaction_entropy_at_298_K_J_mol_K": 16.0, "ωB97M-V_reaction_free_energy_at_1_bar_kJ_mol": {"100 °C": 106.3, "200 °C": 103.8, "300 °C": 101.1, "400 °C": 98.3}, "paths": [{"whole_spin": "singlet", "tries": 336, "path": "The lowest that one search found. A lower one may exist.", "another_search": "Those tries were in two searches, and the other's path is 2.9 powers of ten slower at 300 °C in ωB97M-V.", "stages": [{"saddle_between": "the reactants' complex and the products' complex, by descents on the potential, whose saddle is like this one", "imaginary_mode_cm-1": "552i", "enthalpy_over_the_free_reactants_at_298_K_kJ_mol": {"ωB97M-V": -23.2, "PW6B95-D3(BJ)": -16.5, "PBE0-D3(BJ)": -28.3, "r²SCAN-D4": -32.6, "range": "16.1 kJ/mol, 64% of their mean size", "signs": "agree"}, "of_which_zero_point_kJ_mol": -0.6, "entropy_at_298_K_J_mol_K": -212.3, "parting": ["Ru–N 2.13 Å, order 0.43; summed over that group's 2 donor atoms, 0.45", "H–N 1.41 Å, order 0.43"], "forming": ["Ru–N 2.12 Å, order 0.55", "H–N 1.17 Å, order 0.62"], "charge_on_the_first_reactants_atoms_e": 0.09, "structure_Å": "Ru 0.00 0.00 0.00; C -2.00 2.20 3.50; H -1.70 3.22 3.21; H -3.10 2.14 3.40; H -1.75 2.08 4.57; N -1.31 1.28 2.63; C -1.38 -0.04 2.71; C -2.21 -0.68 3.81; H -1.55 -1.07 4.61; H -2.80 -1.53 3.42; H -2.90 0.04 4.26; N -0.73 -0.78 1.84; C -0.73 -2.23 2.02; H -1.62 -2.70 1.57; H 0.15 -2.65 1.51; H -0.66 -2.54 3.07; C -2.92 1.69 -0.14; H -3.64 1.84 -0.97; H -3.34 0.92 0.52; H -2.87 2.63 0.45; N -1.63 1.25 -0.60; C -0.98 1.71 -1.66; C -1.50 2.73 -2.64; H -0.79 3.57 -2.73; H -1.62 2.29 -3.63; H -2.46 3.14 -2.31; N 0.20 1.12 -1.74; C 1.18 1.30 -2.78; H 1.32 0.37 -3.36; H 0.91 2.10 -3.48; H 2.16 1.55 -2.34; C 1.61 -0.92 0.09; O 2.60 -1.52 0.07; C -0.79 -1.41 -0.98; O -1.28 -2.23 -1.61; C 3.06 2.06 0.69; H 2.89 2.82 -0.09; H 3.19 1.09 0.18; H 4.01 2.30 1.20; C 1.89 2.03 1.68; C 1.78 3.41 2.35; H 0.96 3.42 3.09; H 2.71 3.69 2.88; H 1.58 4.19 1.60; C 2.13 0.98 2.77; H 1.29 0.96 3.48; H 3.05 1.21 3.33; H 2.23 -0.03 2.34; N 0.61 1.76 1.00; H 0.47 2.50 0.32; H -0.47 1.65 1.90"}], "lowest_complexes_found": [{"what": "the reactants' complex", "enthalpy_over_the_free_reactants_at_298_K_kJ_mol": {"ωB97M-V": -39.0, "PW6B95-D3(BJ)": -29.1, "PBE0-D3(BJ)": -34.1, "r²SCAN-D4": -33.8, "range": "9.9 kJ/mol, 29% of their mean size", "signs": "agree"}, "entropy_at_298_K_J_mol_K": -212.3, "parting": ["Ru–N 2.09 Å, order 0.53; summed over that group's 2 donor atoms, 0.58", "H–N 1.04 Å, order 0.88"], "forming": ["Ru–N 2.18 Å, order 0.42", "H–N 1.79 Å, order 0.10"], "charge_on_the_first_reactants_atoms_e": -0.14}]}], "rates": {"caution": "Some of these results are doubtful; see the notes after them.", "°C": [100, 200, 300, 400], "log10_rate_constant_cm3_per_molecule_and_s": {"ωB97M-V": [-24.4, -21.0, -18.7, -17.1], "PW6B95-D3(BJ)": [-23.6, -20.3, -18.2, -16.7], "PBE0-D3(BJ)": [-23.3, -20.1, -17.9, -16.4], "r²SCAN-D4": [-21.8, -18.9, -17.0, -15.6], "range": [2.6, 2.1, 1.7, 1.5]}, "ωB97M-V_log10_chance_per_collision": [-14.9, -11.5, -9.2, -7.7], "ωB97M-V_limited_at_300_°C_by": "the products' parting, so this is only a ceiling, and the need to line up can make the real rate far lower", "ωB97M-V_tunnelling_factor_at_the_highest_saddle": [1.0, 1.0, 1.0, 1.0], "notes_on_the_results": {"caution": ["The other search's path has a saddle, whose enthalpy in ωB97M-V is +41 kJ/mol over the free reactants, and gives a log10 rate constant of -21.6 at 300 °C. The path here may go through as narrow a pass, whose entropy its ceiling leaves out, so the real rate may be as low as that."]}}, "doubts": ["Some of these results are doubtful; see the notes after them."], "notes_on_the_results": {"doubts": ["Its highest saddle lies below the free reactants in electronic energy, where transition-state theory overstates the rate. No barrier was sought on the way into the complex before it.", "The other search's path has a saddle, whose enthalpy in ωB97M-V is +41 kJ/mol over the free reactants, and gives a log10 rate constant of -21.6 at 300 °C. The path here may go through as narrow a pass, whose entropy its ceiling leaves out, so the real rate may be as low as that."]}, "run_times": ["search over shapes, conformers and spins, with the learned potential OrbMol-v2, 2 runs (35 atoms): 271 to 506 s each on 16 vCPUs (AMD EPYC).", "ωB97X-D3(BJ) relaxations and vibrations, and single points in four functionals, in PySCF, 2 runs (35 atoms): 7,007 to 14,934 s each on 32 vCPUs (AMD EPYC).", "search over shapes, conformers and spins, with the learned potential OrbMol-v2, 2 runs (16 atoms): 31 to 56 s each on 4 vCPUs (AMD EPYC).", "ωB97X-D3(BJ) relaxations and vibrations, and single points in four functionals, in PySCF (16 atoms): 340 s on 4 vCPUs (AMD EPYC).", "ωB97X-D3(BJ) relaxations and vibrations, and single points in four functionals, in PySCF (16 atoms): 518 s on 8 vCPUs (Intel Xeon).", "search for a reaction's path, with the learned potential OrbMol-v2, 2 runs (51 atoms): 4,870 to 8,358 s each on 16 vCPUs (AMD EPYC).", "ωB97X-D3(BJ) saddle search and vibrations, and single points in four functionals, in PySCF, 2 runs (51 atoms): 28,058 to 29,236 s each on 32 vCPUs (AMD EPYC).", "ωB97X-D3(BJ) relaxation of a complex, its vibrations, and single points in four functionals, in PySCF, 2 runs (51 atoms): 25,545 to 25,938 s each on 32 vCPUs (AMD EPYC, Intel Xeon).", "search for a reaction's path, with the learned potential OrbMol-v2 (51 atoms): 4,843 s on 32 vCPUs (AMD EPYC).", "ωB97X-V relaxations and vibrations, and single points in four functionals, in PySCF (35 atoms): 13,661 s on 32 vCPUs (AMD EPYC)."]}